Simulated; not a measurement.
{"material": "Pnma Ni₂Si(101) on F-43m AlP(110)", "family": "metals on semiconductors and insulators", "design": {"substrate": "AlP", "film": "Ni2Si", "fit": 1}, "method": "One abrupt interface between two stoichiometric slabs in vacuum, at 0 K, with the film strained to the substrate. Indices are on the axes of each space group's standard setting. Each crystal was relaxed beforehand in r²SCAN+rVV10 in VASP. The learned potential PET-MAD ranked its faces and endings, and with D3 chose the arrangement, and but for magnetic metals and some other magnets set the film's thinning and inner displacements and each slab's far face, which DFT holds as they are. r²SCAN+rVV10 in our DFT code (PAW, 480 eV, dipole correction) relaxed up to 6 Å on each side of the interface, and the same atoms of each slab alone, for up to three pairs of endings. The values are those of the pair with the highest work of separation less the cost of its two cuts, which is the potential's less what the bare slabs gain in DFT. Band edges are those of the unstrained bulk crystals in HSE06, plus any spin–orbit shift from r²SCAN in VASP, lined up by the atoms' potentials in each slab's middle, and followed to the interface along any field there.", "check_against_measurements": {"summary": "The barriers were compared with published measurements on 249 pairs, whatever face was measured and with a pair's two barriers related by its measured gap, and were 0.45 eV off for electrons and 0.53 for holes (root mean square), with the largest misses on wide gaps. Their differences between two substrates under one metal beat predicting none, though for electrons only narrowly without the gaps of over 5 eV, but those between two metals on one substrate didn't: they were 0.44 eV off against 0.38, though 70% of those measured at 0.2 eV or more had the right sign. The works were compared with those of 62 pairs, mostly from liquid drops on ceramics or glass and then raised by 28% (the median by which the solid metals' calculated surface energies exceed their liquids' measured surface tensions), and were 0.76 J/m² too high on average, most of all on nitrides, SiC and diamond, and their differences were worse than predicting none (1.04 against 0.54 J/m²). The dipole is unchecked. Where two metals' barriers were calculated to differ by 0.65 eV or more, the measured difference was typically a third of that, so a ranking of metals is the calculation's, and may not hold in real contacts. The 25 electron barriers that were calculated at 0.6 eV or less, with 1.5 eV or more for holes, were 0.5 eV too low on average. About a fifth of the library was added after this comparison: most of its magnets, ordered alloys and semimetals, every crystal of over 24 atoms, and those with Pr, Nd or a noble gas. Eleven electron barriers with those metals, seven of them Cr's, were then 0.77 eV off, or 0.43 without Cr on BN, which was 2.2 eV too low. Three more were stopped unfinished.", "properties": {"electron barrier": {"bar": "missed, with an error in a change of substrate of 0.63 eV, against a bar of 0.40 and 1.31 for predicting no change", "least_change_taken_as_resolved": "0.65 eV"}, "hole barrier": {"bar": "missed, with an error in a change of substrate of 0.80 eV, against a bar of 0.40 and 1.71 for predicting no change", "least_change_taken_as_resolved": "0.8 eV"}}, "failed": {"a barrier's change between two metals on one substrate": "an error of 0.44 eV, against a bar of 0.40 and 0.38 for predicting no change", "work of separation": "an error in a change of 1.04 J/m², against a bar of 0.45 and 0.54 for predicting no change"}}, "known_limit": "Against measurements of liquid metals on crystals with a gap, this method's works of separation did worse than predicting no change. They are those of ideal, clean faces, and can be many times the measured ones, above all on diamond, SiC and nitrides. Our DFT code often warns that a k-mesh, which is shifted off Γ, lacks the crystal's symmetry. For 107 bulk crystals with that warning, the HSE06 gaps were within 0.1 eV of VASP's. Its effect on the slabs is untested.", "warnings": ["Nothing tests how far the two crystals would react in time, or whether this interface could be grown. Other faces, endings or oxygen contents can give very different values."], "substrate": {"formula": "AlP", "space_group": "F-43m", "lattice_lengths_A": [5.464, 5.464, 5.464], "face": "(110)", "cells_in_the_ending": 1, "outer_planes_before_relaxing": "AlP, AlP at 1.9 Å", "on_the_relaxed_bare_face": "each element's outermost atom lies at a depth of 0.0 Å for P and 0.6 Å for Al", "hse06_gap_eV": 2.27, "r2scan_rvv10_gap_without_spin_orbit_coupling_eV": 1.86, "spin_orbit_coupling_included": false, "bare_ionisation_energy_eV": 6.28, "bare_electron_affinity_eV": 4.02}, "film": {"formula": "Ni2Si", "space_group": "Pnma", "lattice_lengths_A": [4.913, 3.698, 6.996], "face": "(101)", "cells_in_the_ending": 1, "outer_planes_before_relaxing": "NiSi, Ni₂ at 0.5 Å, NiSi at 1.0 Å, NiSi at 2.1 Å", "on_the_relaxed_bare_face": "each element's outermost atom lies at a depth of 0.0 Å for Ni and 0.2 Å for Si", "note": "The lattice lengths are the unstrained crystal's, and the bare levels the strained film's.", "bare_work_function_eV": 5.0}, "fit": "2 cells of Ni₂Si(101) on 3 of AlP(110), with [010] along [1-10], in 63.3 Å² and 132 atoms; the film is strained by +4.5% and −4.1% in the plane and +0.3% along its normal", "values": {"electron_barrier_eV": 0.8, "hole_barrier_eV": 1.47, "work_of_separation_J_per_m2": 2.18, "shortest_distance_across_A": 2.16, "interface_dipole_eV": 0.18}, "standard_errors": {}, "definitions": {"electron_barrier_eV": "The substrate's conduction edge less the Fermi level.", "hole_barrier_eV": "The Fermi level less the substrate's valence edge.", "work_of_separation_J_per_m2": "The energy to part the interface into two relaxed slabs, with the film still strained.", "shortest_distance_across_A": "The shortest distance between an atom of the substrate and one of the film.", "interface_dipole_eV": "How far joining raises the film's levels against the substrate's, from where a common vacuum level puts them."}, "search": ["the learned potential PET-MAD, with D3's dispersion, relaxed 48 placings of 3 pairs of endings, and has a work of separation of 2.32 J/m² for this one", "AlP ends, before relaxing and in one cell of its face, in AlP, AlP at 1.9 Å", "Ni₂Si ends, before relaxing and in one cell of its face, in NiSi, Ni₂ at 0.5 Å, NiSi at 1.0 Å, NiSi at 2.1 Å"], "other_endings": ["in the same DFT with Ni₂Si ending in NiSi, Ni₂Si at 0.7 Å, Ni at 1.2 Å, NiSi at 2.2 Å, which ranks 0.13 J/m² behind: electron barrier 0.48 eV, hole barrier 1.78 eV, dipole +0.53 eV and work of separation 2.11 J/m², with a bare work function of 5.03 eV for Ni₂Si and Ni–P nearest across (its joined cell's furthest atom, of Al, moved 0.70 Å)", "in the same DFT with Ni₂Si ending in Ni₂Si, NiSi at 0.8 Å, NiSi at 1.8 Å, Ni₂Si at 2.4 Å, which ranks 0.49 J/m² behind: electron barrier 0.56 eV, hole barrier 1.71 eV, dipole +0.30 eV and work of separation 1.92 J/m², with a bare work function of 4.88 eV for Ni₂Si and Ni–P nearest across (its joined cell's furthest atom, of Al, moved 0.51 Å)"], "bonding": "shortest distance across 2.16 Å (Ni–P, the film's atom first); contacts within 1.17 times their covalent radii and 0.7 Å of both atoms' shortest: Ni–P 11.1 per nm² at 2.16–2.47 Å, Ni–Al 12.6 per nm² at 2.46–2.73 Å, Si–Al 3.2 per nm² at 2.54–2.70 Å, Si–P 1.6 per nm² at 2.55 Å", "structure": {"cell_A": [[3.863, 0.0, 0.0], [0.0, 16.391, 0.0], [0.0, 0.0, 43.2]], "symbols": "Al P Al P Al P Al P Al P Al P Al P Al P Al P Al P Al P Al P Al P Al P Al P Al P Al P Al P Al P Al P Al P Al P Al P Al P Al P Al P Al P Al P Al P Al P Ni Si Ni Ni Ni Si Si Ni Ni Ni Si Ni Ni Si Ni Ni Ni Si Si Ni Ni Ni Si Ni Ni Si Ni Ni Ni Si Si Ni Ni Ni Si Ni Ni Si Ni Ni Ni Si Si Ni Ni Ni Si Ni Ni Si Ni Ni Ni Si Si Ni Ni Ni Si Ni Ni Si Ni Ni Ni Si Si Ni Ni Ni Si Ni", "substrate_atoms": 60, "positions_from_the_learned_potential_A": [[1.93, 2.33, 7.3], [3.86, 1.22, 6.69], [3.86, 0.0, 8.71], [1.93, 4.1, 8.81], [1.93, 2.72, 10.75], [0.0, 1.34, 10.71], [0.0, 0.0, 12.65], [1.93, 4.1, 12.65], [1.93, 2.73, 14.59], [0.0, 1.37, 14.59], [0.0, 0.0, 16.52], [1.93, 4.1, 16.52], [1.93, 2.73, 18.45], [0.0, 1.37, 18.45], [0.0, 0.01, 20.39], [1.93, 4.09, 20.42], [1.91, 2.73, 22.38], [3.85, 1.37, 22.34], [0.1, 16.35, 24.22], [1.58, 4.32, 24.19], [1.93, 7.79, 7.3], [3.86, 6.69, 6.69], [3.86, 5.47, 8.71], [1.93, 9.56, 8.81], [1.93, 8.18, 10.75], [0.0, 6.81, 10.71], [0.0, 5.46, 12.65], [1.93, 9.56, 12.65], [1.93, 8.2, 14.59], [0.0, 6.83, 14.59], [0.0, 5.46, 16.52], [1.93, 9.56, 16.52], [1.93, 8.2, 18.45], [0.0, 6.83, 18.45], [3.86, 5.45, 20.37], [1.93, 9.58, 20.34], [1.89, 8.26, 22.27], [3.81, 6.93, 22.23], [3.54, 5.81, 24.26], [2.02, 9.38, 24.37], [1.93, 13.25, 7.3], [3.86, 12.15, 6.69], [3.86, 10.93, 8.71], [1.93, 15.03, 8.81], [1.93, 13.64, 10.75], [0.0, 12.27, 10.71], [0.0, 10.93, 12.65], [1.93, 15.02, 12.65], [1.93, 13.66, 14.59], [0.0, 12.29, 14.59], [0.0, 10.93, 16.52], [1.93, 15.02, 16.52], [1.93, 13.66, 18.45], [0.0, 12.29, 18.45], [0.0, 10.91, 20.33], [1.94, 15.02, 20.39], [1.99, 13.57, 22.25], [0.06, 12.21, 22.27], [0.08, 10.85, 24.18], [2.02, 14.8, 24.18], [0.27, 13.85, 36.51], [2.2, 1.26, 36.33], [0.27, 2.44, 36.15], [2.2, 12.4, 36.13], [0.27, 16.35, 36.0], [2.2, 14.82, 35.89], [0.27, 12.41, 34.78], [2.2, 2.55, 34.37], [0.27, 14.68, 34.18], [2.2, 16.39, 34.19], [0.27, 1.26, 34.04], [2.2, 13.07, 33.62], [0.27, 3.15, 32.71], [2.2, 14.95, 32.41], [0.27, 16.2, 32.22], [2.2, 1.54, 32.18], [0.27, 13.7, 31.91], [2.2, 3.8, 31.59], [0.29, 1.59, 30.83], [2.16, 16.21, 30.47], [0.28, 3.86, 30.22], [2.18, 13.69, 30.11], [0.24, 14.95, 29.99], [2.24, 2.19, 29.74], [0.18, 0.47, 28.81], [2.26, 4.07, 28.44], [0.17, 13.51, 28.15], [2.09, 15.28, 28.22], [0.36, 2.75, 28.18], [2.13, 1.25, 27.64], [0.15, 15.39, 26.88], [2.08, 13.73, 26.22], [0.14, 1.26, 26.31], [2.08, 2.65, 25.59], [0.16, 12.47, 26.11], [2.07, 16.21, 25.84], [0.27, 5.65, 36.51], [2.2, 9.45, 36.33], [0.27, 10.64, 36.15], [2.2, 4.2, 36.13], [0.27, 8.16, 36.0], [2.2, 6.63, 35.89], [0.27, 4.21, 34.78], [2.2, 10.74, 34.37], [0.27, 6.49, 34.18], [2.2, 8.19, 34.19], [0.27, 9.45, 34.04], [2.2, 4.87, 33.62], [0.27, 11.35, 32.71], [2.2, 6.75, 32.41], [0.27, 8.0, 32.22], [2.2, 9.73, 32.18], [0.27, 5.5, 31.91], [2.2, 11.99, 31.59], [0.26, 9.72, 30.74], [2.21, 8.03, 30.41], [0.26, 11.98, 30.15], [2.2, 5.57, 30.19], [0.27, 6.75, 29.89], [2.18, 10.38, 29.61], [0.3, 8.64, 28.65], [2.11, 12.26, 28.24], [0.33, 5.21, 28.04], [2.25, 6.96, 28.12], [0.19, 10.97, 27.88], [2.23, 9.34, 27.53], [0.32, 6.95, 26.65], [2.31, 5.19, 26.27], [0.35, 9.25, 26.12], [2.11, 11.16, 25.94], [0.17, 3.65, 26.16], [2.27, 7.67, 25.72]], "relaxed_positions_A": [[1.93, 2.33, 7.3], [3.86, 1.22, 6.69], [3.86, 0.0, 8.71], [1.93, 4.1, 8.81], [1.93, 2.72, 10.75], [0.0, 1.34, 10.71], [0.0, 0.0, 12.65], [1.93, 4.1, 12.65], [1.93, 2.73, 14.59], [0.0, 1.37, 14.59], [0.0, 0.0, 16.52], [1.93, 4.1, 16.52], [1.93, 2.73, 18.45], [0.0, 1.37, 18.45], [0.01, 0.01, 20.4], [1.94, 4.08, 20.42], [1.93, 2.73, 22.4], [3.87, 1.37, 22.34], [0.13, 16.38, 24.25], [1.62, 4.34, 24.2], [1.93, 7.79, 7.3], [3.86, 6.69, 6.69], [3.86, 5.47, 8.71], [1.93, 9.56, 8.81], [1.93, 8.18, 10.75], [0.0, 6.81, 10.71], [0.0, 5.46, 12.65], [1.93, 9.56, 12.65], [1.93, 8.2, 14.59], [0.0, 6.83, 14.59], [0.0, 5.46, 16.52], [1.93, 9.56, 16.52], [1.93, 8.2, 18.45], [0.0, 6.83, 18.45], [3.87, 5.45, 20.38], [1.93, 9.58, 20.34], [1.91, 8.25, 22.26], [3.83, 6.91, 22.24], [3.56, 5.86, 24.32], [2.01, 9.36, 24.36], [1.93, 13.25, 7.3], [3.86, 12.15, 6.69], [3.86, 10.93, 8.71], [1.93, 15.03, 8.81], [1.93, 13.64, 10.75], [0.0, 12.27, 10.71], [0.0, 10.93, 12.65], [1.93, 15.02, 12.65], [1.93, 13.66, 14.59], [0.0, 12.29, 14.59], [0.0, 10.93, 16.52], [1.93, 15.02, 16.52], [1.93, 13.66, 18.45], [0.0, 12.29, 18.45], [0.01, 10.91, 20.34], [1.94, 15.02, 20.39], [1.99, 13.58, 22.26], [0.06, 12.22, 22.28], [0.09, 10.83, 24.16], [2.07, 14.79, 24.23], [0.24, 13.9, 36.59], [2.17, 1.31, 36.41], [0.24, 2.49, 36.23], [2.17, 12.45, 36.21], [0.24, 16.4, 36.07], [2.17, 14.88, 35.97], [0.24, 12.46, 34.86], [2.17, 2.6, 34.45], [0.24, 14.73, 34.26], [2.17, 16.44, 34.27], [0.24, 1.31, 34.12], [2.17, 13.12, 33.7], [0.24, 3.21, 32.79], [2.17, 15.0, 32.49], [0.24, 16.25, 32.3], [2.17, 1.59, 32.26], [0.24, 13.75, 31.99], [2.18, 3.85, 31.67], [0.26, 1.58, 30.87], [2.15, 16.22, 30.53], [0.25, 3.86, 30.31], [2.16, 13.7, 30.14], [0.22, 14.96, 30.01], [2.2, 2.21, 29.79], [0.19, 0.49, 28.84], [2.21, 4.1, 28.51], [0.19, 13.49, 28.19], [2.1, 15.32, 28.24], [0.3, 2.78, 28.23], [2.12, 1.29, 27.67], [0.17, 15.38, 26.94], [2.14, 13.69, 26.28], [0.15, 1.27, 26.35], [2.09, 2.64, 25.55], [0.21, 12.39, 26.16], [2.08, 16.21, 25.87], [0.24, 5.7, 36.59], [2.17, 9.51, 36.41], [0.24, 10.69, 36.23], [2.17, 4.26, 36.21], [0.24, 8.21, 36.07], [2.17, 6.68, 35.97], [0.24, 4.26, 34.86], [2.17, 10.8, 34.45], [0.24, 6.54, 34.26], [2.17, 8.25, 34.27], [0.24, 9.51, 34.12], [2.17, 4.92, 33.7], [0.24, 11.4, 32.79], [2.17, 6.81, 32.49], [0.24, 8.05, 32.3], [2.17, 9.78, 32.26], [0.24, 5.55, 31.99], [2.18, 12.04, 31.67], [0.24, 9.7, 30.77], [2.19, 8.03, 30.5], [0.23, 11.97, 30.26], [2.18, 5.58, 30.23], [0.25, 6.76, 29.93], [2.16, 10.38, 29.67], [0.27, 8.63, 28.67], [2.13, 12.24, 28.31], [0.29, 5.23, 28.12], [2.2, 6.99, 28.15], [0.2, 10.98, 27.97], [2.2, 9.35, 27.57], [0.28, 6.97, 26.7], [2.3, 5.14, 26.34], [0.32, 9.28, 26.16], [2.16, 11.1, 25.93], [0.19, 3.64, 26.18], [2.22, 7.67, 25.74]], "largest_force_eV_per_A": 0.015}, "run_times": ["structure search with the learned potential PET-MAD and D3 (132 atoms): 174 s on 16 vCPUs (AMD EPYC).", "r²SCAN+rVV10 potentials and edges of a bulk crystal in our DFT code (2 atoms): 12 s on 16 vCPUs (AMD EPYC).", "HSE06 band edges of a bulk crystal in our DFT code (2 atoms): 4 s on 16 vCPUs (AMD EPYC).", "r²SCAN+rVV10 relaxation of a slab in our DFT code, 7 runs (60 to 132 atoms): 179 to 696 s each on 16 vCPUs (Intel Xeon).", "r²SCAN+rVV10 single point of a slab in our DFT code, 7 runs (60 to 132 atoms): 49 to 547 s each on 16 vCPUs (Intel Xeon)."]}